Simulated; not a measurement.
{"formula": "Ac2O(CN2)2", "space_group": "C2/c", "property": "Bader charges", "method": {"name": "r²SCAN, with Bader's analysis of the density", "program": "our DFT code", "known_error": "In our tests on over 100 crystals, our DFT code's and VASP's mean charges of an element differed by 0.01 e in the median, and by about 0.3 e at most, in perchlorates, where our DFT code's match a calculation with all the electrons."}, "notes": ["A Bader charge is not an oxidation state: in a salt it's usually smaller, and in an alloy it also counts how the atoms share the space.", "Our own script averages the atoms' charges, and gives any maximum of the density on a bond between two like atoms of a non-metal or metalloid to those atoms.", "The values leave out spin–orbit coupling.", "The remaining notes are on the crystal's structure and ground state.", "The gap in r²SCAN is typically 20 to 30% too narrow, by our tests."], "values": {"mean_charges_e": {"Ac": 2.29, "C": 1.66, "O": -1.45, "N": -1.62}, "mean_basin_volumes_Å3": {"Ac": 21.8, "C": 6.2, "O": 14.0, "N": 16.8}}, "structure": {"cell": {"a": 14.002, "b": 6.484, "c": 6.274, "beta": 105.42}, "sites": [["Ac", "8f", 0.1016, 0.215, 0.0771], ["C", "8f", 0.1511, 0.2719, 0.6124], ["O", "4e", 0, 0.9766, 0.25], ["N", "8f", 0.0916, 0.3795, 0.478], ["N", "8f", 0.2066, 0.1583, 0.7466]], "relaxed_in": "r²SCAN", "starting_structure": "a guess, made by putting other elements into another crystal's structure, and relaxing or resizing it with learned potentials"}, "ground_state": {"method": "r²SCAN", "program": "our DFT code", "energy_above_hull_meV_per_atom": 0, "magnetic_order": "none"}, "run_times": {"this_property": ["Our DFT code, r²SCAN single point with Bader charges (18 atoms, 144 k-points): 13 s on 16 vCPUs (Intel Xeon)."]}}